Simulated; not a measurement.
{"material": "I4₁/a SrAu₂O₄(110) on F-43m ZnSe(110)", "family": "junctions of semiconductors and insulators", "design": {"substrate": "ZnSe", "film": "SrAu2O4", "fit": 1}, "method": "One abrupt interface between two stoichiometric slabs in vacuum, at 0 K, with the film strained to the substrate. Indices are on the axes of each space group's standard setting. Each crystal was relaxed beforehand in r²SCAN+rVV10 in VASP. The learned potential PET-MAD ranked its faces and endings, and with D3 chose the arrangement, and but for magnetic metals and some other magnets set the film's thinning and inner displacements and each slab's far face, which DFT holds as they are. r²SCAN+rVV10 in our DFT code (PAW, 480 eV, dipole correction) relaxed up to 6 Å on each side of the interface, and the same atoms of each slab alone, for up to three pairs of endings. The values are those of the pair with the highest work of separation less the cost of its two cuts, which is the potential's less what the bare slabs gain in DFT. Band edges are those of the unstrained bulk crystals in HSE06, plus any spin–orbit shift from r²SCAN in VASP, lined up by the atoms' potentials in each slab's middle, and followed to the interface along any field there.", "check_against_measurements": {"summary": "The valence offsets were compared with published measurements on 103 pairs, whatever face was measured, and the conduction offsets on 40, many of them derived from measured gaps. They were 0.91 and 0.93 eV off (root mean square). Half of the valence offsets were within 0.38 eV, but 19 missed by over 1 eV, and the worst by 3.9 eV. Sorted afterwards, those with a face that is said to be made neutral by a partly filled plane, or with a warning of a field, did no better than predicting no change, and those with a gap of over 6 eV were about 1.2 eV off. The work and the dipole are unchecked. About a fifth of the library was added after this comparison: most of its magnets, ordered alloys and semimetals, every crystal of over 24 atoms, and those with Pr, Nd or a noble gas.", "properties": {"valence offset": {"bar": "missed, with a mean error in a change of 0.92 eV, against a bar of 0.35 and 1.76 for predicting no change", "least_change_taken_as_resolved": "0.95 eV"}, "conduction offset": {"bar": "missed, with a mean error in a change of 0.70 eV, against a bar of 0.35 and 1.42 for predicting no change", "least_change_taken_as_resolved": "0.95 eV"}}}, "known_limit": "Our DFT code often warns that a k-mesh, which is shifted off Γ, lacks the crystal's symmetry. For 107 bulk crystals with that warning, the HSE06 gaps were within 0.1 eV of VASP's. Its effect on the slabs is untested.", "warnings": ["Nothing tests how far the two crystals would react in time, or whether this interface could be grown. Other faces, endings or oxygen contents can give very different values."], "caution": "Some of these results are doubtful; see the notes after them.", "substrate": {"formula": "ZnSe", "space_group": "F-43m", "lattice_lengths_A": [5.645, 5.645, 5.645], "face": "(110)", "cells_in_the_ending": 1, "outer_planes_before_relaxing": "ZnSe, ZnSe at 2.0 Å", "on_the_relaxed_bare_face": "each element's outermost atom lies at a depth of 0.0 Å for Se and 0.6 Å for Zn", "hse06_gap_eV": 2.34, "r2scan_rvv10_gap_without_spin_orbit_coupling_eV": 1.87, "spin_orbit_coupling_included": true, "bare_ionisation_energy_eV": 6.18, "bare_electron_affinity_eV": 3.84}, "film": {"formula": "SrAu2O4", "space_group": "I4_1/a", "lattice_lengths_A": [6.176, 6.176, 10.201], "face": "(110)", "cells_in_the_ending": 1, "outer_planes_before_relaxing": "Au, O₂ at 0.7 Å, SrO at 1.2 Å, O at 1.7 Å (the cut goes through a plane of Au₂, and leaves it partly filled, with Au)", "on_the_relaxed_bare_face": "each element's outermost atom lies at a depth of 0.0 Å for Au, 0.0 Å for O and 0.7 Å for Sr", "note": "The lattice lengths are the unstrained crystal's, and the bare levels the strained film's.", "hse06_gap_eV": 3.13, "r2scan_rvv10_gap_without_spin_orbit_coupling_eV": 1.93, "spin_orbit_coupling_included": true, "bare_ionisation_energy_eV": 6.83, "bare_electron_affinity_eV": 3.7}, "fit": "2 cells of SrAu₂O₄(110) on 4 of ZnSe(110), with [1-1-1] along [1-1-2], in 90.1 Å² and 206 atoms; the film is strained by +3.0% and −1.8% in the plane and −0.5% along its normal", "values": {"valence_offset_eV": -0.92, "conduction_offset_eV": -0.14, "work_of_separation_J_per_m2": 1.17, "shortest_distance_across_A": 1.84, "interface_dipole_eV": -0.27, "alignment": "between types I and II, as the two conduction edges are nearly level"}, "standard_errors": {}, "definitions": {"valence_offset_eV": "The film's valence edge less the substrate's.", "conduction_offset_eV": "The film's conduction edge less the substrate's.", "work_of_separation_J_per_m2": "The energy to part the interface into two relaxed slabs, with the film still strained.", "shortest_distance_across_A": "The shortest distance between an atom of the substrate and one of the film.", "interface_dipole_eV": "How far joining raises the film's levels against the substrate's, from where a common vacuum level puts them."}, "search": ["the learned potential PET-MAD, with D3's dispersion, relaxed 32 placings, and has a work of separation of 1.33 J/m² for this one", "ZnSe ends, before relaxing and in one cell of its face, in ZnSe, ZnSe at 2.0 Å", "SrAu₂O₄ ends, before relaxing and in one cell of its face, in Au, O₂ at 0.7 Å, SrO at 1.2 Å, O at 1.7 Å (the cut goes through a plane of Au₂, and leaves it partly filled, with Au)"], "other_endings": [], "bonding": "shortest distance across 1.84 Å (O–Zn, the film's atom first); contacts within 1.17 times their covalent radii and 0.7 Å of both atoms' shortest: O–Zn 5.5 per nm² at 1.84–2.09 Å, Au–Se 3.3 per nm² at 2.40–2.54 Å, Au–Zn 1.1 per nm² at 2.62 Å, Sr–Se 1.1 per nm² at 3.31 Å", "structure": {"cell_A": [[3.991, 5.645, 0.0], [-11.974, 5.645, 0.0], [0.0, 0.0, 53.76]], "symbols": "Zn Se Zn Se Zn Se Zn Se Zn Se Zn Se Zn Se Zn Se Zn Se Zn Se Zn Se Zn Se Zn Se Zn Se Zn Se Zn Se Zn Se Zn Se Zn Se Zn Se Zn Se Zn Se Zn Se Zn Se Zn Se Zn Se Zn Se Zn Se Zn Se Zn Se Zn Se Zn Se Zn Se Zn Se Zn Se Zn Se Zn Se Zn Se Zn Se Zn Se Au O O Sr O O Au Au O O Sr O O Au Au O O Sr O O Au Au O O Sr O O Au Au O O Sr O O Au Au O O Sr O O Au Au O O Sr O O Au Au O O Sr O O Au Au O O Sr O O Au Au O O Sr O O Au Au O O Sr O O Au Au O O Sr O O Au Au O O Sr O O Au Au O O Sr O O Au Au O O Sr O O Au Au O O Sr O O Au Au O O Sr O O Au Au O O Sr O O Au", "substrate_atoms": 80, "positions_from_the_learned_potential_A": [[-5.99, 8.88, 7.98], [-7.99, 4.36, 7.35], [-7.98, 5.63, 9.42], [-5.99, 7.05, 9.52], [-5.99, 8.48, 11.52], [-7.98, 9.9, 11.47], [-7.98, 5.64, 13.49], [-5.99, 7.06, 13.49], [-5.99, 8.47, 15.48], [-7.98, 9.88, 15.48], [-7.98, 5.64, 17.48], [-5.99, 7.06, 17.48], [-5.99, 8.47, 19.47], [-7.98, 9.88, 19.47], [-8.02, 5.59, 21.57], [-6.05, 7.05, 21.43], [-6.22, 8.39, 23.51], [-8.03, 9.97, 23.67], [-7.68, 4.81, 25.74], [-6.16, 6.74, 25.32], [-5.99, 3.24, 7.98], [-3.99, 4.36, 7.35], [-3.99, 5.63, 9.42], [-2.0, 7.05, 9.52], [-5.99, 2.83, 11.52], [-7.98, 4.25, 11.47], [-3.99, 5.64, 13.49], [-2.0, 7.06, 13.49], [-2.0, 8.47, 15.48], [-7.98, 4.23, 15.48], [-3.99, 5.64, 17.48], [-2.0, 7.06, 17.48], [-5.99, 2.82, 19.47], [-7.98, 4.23, 19.47], [-4.0, 5.76, 21.42], [-1.95, 7.11, 21.49], [-5.87, 2.82, 23.58], [-8.04, 4.0, 23.48], [-1.94, 5.15, 24.71], [-1.77, 7.28, 25.7], [1.99, 3.24, 7.98], [-7.99, 10.0, 7.35], [-7.98, 11.28, 9.42], [-9.98, 7.05, 9.52], [2.0, 2.83, 11.52], [0.0, 4.25, 11.47], [0.0, 0.0, 13.49], [-9.98, 7.06, 13.49], [2.0, 2.82, 15.48], [0.0, 4.23, 15.48], [0.0, 0.0, 17.48], [-9.98, 7.06, 17.48], [2.0, 2.82, 19.47], [0.0, 4.23, 19.47], [-7.91, 11.16, 21.59], [-9.99, 7.06, 21.52], [-9.88, 8.43, 23.63], [0.03, 4.3, 23.42], [-0.13, 1.34, 26.57], [-9.91, 6.84, 25.52], [-2.0, 3.24, 7.98], [-0.0, 4.36, 7.35], [0.0, 5.63, 9.42], [-2.0, 1.41, 9.52], [-1.99, 2.83, 11.52], [-3.99, 4.25, 11.47], [0.0, 5.64, 13.49], [-2.0, 1.41, 13.49], [-2.0, 2.82, 15.48], [-3.99, 4.23, 15.48], [0.0, 5.64, 17.48], [-2.0, 1.41, 17.48], [-2.0, 2.82, 19.47], [-3.99, 4.23, 19.47], [0.0, 5.67, 21.45], [-1.94, 1.31, 21.33], [-1.98, 2.97, 23.0], [-3.94, 4.41, 23.4], [0.39, 6.52, 26.74], [-2.02, 2.03, 25.23], [-10.33, 6.84, 46.41], [-8.52, 7.38, 46.08], [-5.74, 5.0, 45.65], [2.05, 4.19, 45.24], [-6.2, 7.87, 44.96], [-3.97, 9.34, 44.65], [-5.86, 9.71, 44.28], [-7.78, 6.84, 44.31], [-7.82, 10.03, 43.78], [-9.43, 5.91, 43.58], [0.04, 1.25, 43.29], [1.75, 3.35, 42.91], [-6.92, 6.37, 42.56], [-5.39, 7.6, 42.1], [-8.38, 9.02, 42.14], [-3.87, 8.84, 41.62], [-6.55, 9.04, 41.31], [-8.89, 5.49, 41.08], [-11.29, 6.49, 40.74], [-8.96, 8.0, 40.49], [1.1, 2.67, 39.96], [3.1, 5.49, 39.96], [-6.8, 5.79, 39.43], [-4.47, 7.31, 39.18], [-6.88, 8.31, 38.88], [-9.22, 4.76, 38.6], [-7.91, 10.61, 38.27], [-10.37, 6.19, 37.79], [-7.38, 4.78, 37.79], [-8.84, 7.43, 37.3], [-5.54, 4.81, 36.98], [2.1, 4.08, 36.69], [-6.3, 7.9, 36.39], [-7.96, 3.77, 36.14], [-5.88, 9.72, 35.62], [-7.88, 6.9, 35.62], [-7.8, 10.03, 35.09], [-9.46, 5.9, 34.84], [0.1, 1.26, 34.54], [1.76, 3.35, 34.25], [-6.91, 6.37, 33.93], [-5.38, 7.6, 33.44], [-8.38, 9.02, 33.44], [-3.85, 8.84, 32.96], [-6.54, 9.04, 32.64], [-8.86, 5.46, 32.32], [-11.29, 6.48, 32.05], [-8.99, 7.98, 31.84], [1.07, 2.67, 31.32], [3.11, 5.47, 31.29], [-6.79, 5.75, 30.72], [-4.45, 7.31, 30.5], [-6.88, 8.28, 30.24], [-9.15, 4.73, 29.85], [-7.89, 10.54, 29.62], [-10.35, 6.11, 29.12], [-7.32, 4.82, 28.99], [-8.92, 7.45, 28.75], [-5.49, 4.88, 28.26], [2.0, 3.98, 28.2], [-6.32, 7.86, 28.0], [-7.91, 3.91, 27.32], [-7.87, 7.31, 26.96], [-4.34, 4.02, 46.41], [-2.53, 4.55, 46.08], [0.25, 2.18, 45.65], [-3.94, 7.02, 45.24], [-0.22, 5.04, 44.96], [2.01, 6.52, 44.65], [0.13, 6.89, 44.28], [-1.79, 4.02, 44.31], [-1.83, 7.21, 43.78], [-3.45, 3.09, 43.58], [-5.95, 4.07, 43.29], [-4.23, 6.17, 42.91], [-0.93, 3.55, 42.56], [0.6, 4.78, 42.1], [-2.39, 6.2, 42.14], [2.12, 6.01, 41.62], [-0.56, 6.21, 41.31], [-2.9, 2.67, 41.08], [-5.3, 3.67, 40.74], [-2.97, 5.18, 40.49], [-4.89, 5.49, 39.96], [-2.89, 8.31, 39.96], [-0.81, 2.97, 39.43], [1.52, 4.49, 39.18], [-0.89, 5.49, 38.88], [-3.23, 1.94, 38.6], [-1.92, 7.79, 38.27], [-4.39, 3.37, 37.79], [-1.39, 1.96, 37.79], [-2.86, 4.6, 37.3], [0.45, 1.98, 36.98], [-3.89, 6.9, 36.69], [-0.31, 5.08, 36.39], [-1.97, 0.95, 36.14], [0.1, 6.9, 35.62], [-1.89, 4.08, 35.62], [-1.81, 7.21, 35.09], [-3.47, 3.08, 34.84], [-5.88, 4.08, 34.54], [-4.23, 6.17, 34.25], [-0.93, 3.55, 33.93], [0.6, 4.78, 33.44], [-2.39, 6.19, 33.44], [2.13, 6.01, 32.96], [-0.55, 6.22, 32.64], [-2.92, 2.66, 32.34], [-5.31, 3.68, 32.04], [-2.97, 5.18, 31.81], [-4.88, 5.49, 31.26], [-2.89, 8.32, 31.25], [-0.85, 3.03, 30.8], [1.49, 4.49, 30.57], [-0.99, 5.54, 30.1], [-3.28, 1.95, 29.88], [-1.96, 7.85, 29.53], [-4.39, 3.43, 29.02], [-1.4, 1.91, 29.23], [-2.87, 4.65, 28.56], [0.43, 1.94, 28.41], [-4.07, 7.06, 27.95], [-0.2, 5.05, 27.75], [2.23, 6.35, 27.67], [-1.71, 3.81, 26.89]], "relaxed_positions_A": [[-5.99, 8.88, 7.98], [-7.99, 4.36, 7.35], [-7.98, 5.63, 9.42], [-5.99, 7.05, 9.52], [-5.99, 8.48, 11.52], [-7.98, 9.9, 11.47], [-7.98, 5.64, 13.49], [-5.99, 7.06, 13.49], [-5.99, 8.47, 15.48], [-7.98, 9.88, 15.48], [-7.98, 5.64, 17.48], [-5.99, 7.06, 17.48], [-5.99, 8.47, 19.47], [-7.98, 9.88, 19.47], [-8.02, 5.58, 21.55], [-6.06, 7.05, 21.44], [-6.23, 8.39, 23.51], [-8.04, 9.96, 23.7], [-7.68, 4.77, 25.75], [-6.14, 6.73, 25.3], [-5.99, 3.24, 7.98], [-3.99, 4.36, 7.35], [-3.99, 5.63, 9.42], [-2.0, 7.05, 9.52], [-5.99, 2.83, 11.52], [-7.98, 4.25, 11.47], [-3.99, 5.64, 13.49], [-2.0, 7.06, 13.49], [-2.0, 8.47, 15.48], [-7.98, 4.23, 15.48], [-3.99, 5.64, 17.48], [-2.0, 7.06, 17.48], [-5.99, 2.82, 19.47], [-7.98, 4.23, 19.47], [-4.0, 5.77, 21.38], [-1.94, 7.12, 21.5], [-5.84, 2.85, 23.55], [-8.03, 4.0, 23.49], [-1.94, 5.22, 24.72], [-1.67, 7.34, 25.71], [1.99, 3.24, 7.98], [-7.99, 10.0, 7.35], [-7.98, 11.28, 9.42], [-9.98, 7.05, 9.52], [2.0, 2.83, 11.52], [0.0, 4.25, 11.47], [0.0, 0.0, 13.49], [-9.98, 7.06, 13.49], [2.0, 2.82, 15.48], [0.0, 4.23, 15.48], [0.0, 0.0, 17.48], [-9.98, 7.06, 17.48], [2.0, 2.82, 19.47], [0.0, 4.23, 19.47], [-7.92, 11.14, 21.6], [-9.99, 7.04, 21.51], [-9.87, 8.4, 23.58], [0.03, 4.31, 23.45], [-0.12, 1.29, 26.59], [-9.92, 6.82, 25.49], [-2.0, 3.24, 7.98], [-0.0, 4.36, 7.35], [0.0, 5.63, 9.42], [-2.0, 1.41, 9.52], [-1.99, 2.83, 11.52], [-3.99, 4.25, 11.47], [0.0, 5.64, 13.49], [-2.0, 1.41, 13.49], [-2.0, 2.82, 15.48], [-3.99, 4.23, 15.48], [0.0, 5.64, 17.48], [-2.0, 1.41, 17.48], [-2.0, 2.82, 19.47], [-3.99, 4.23, 19.47], [0.0, 5.65, 21.44], [-1.94, 1.31, 21.35], [-2.0, 3.01, 22.95], [-3.93, 4.47, 23.41], [0.39, 6.52, 26.84], [-2.03, 2.11, 25.24], [-10.33, 6.83, 46.4], [-8.52, 7.36, 46.07], [-5.74, 4.99, 45.63], [2.05, 4.18, 45.22], [-6.21, 7.85, 44.95], [-3.98, 9.33, 44.63], [-5.86, 9.7, 44.27], [-7.78, 6.83, 44.3], [-7.82, 10.02, 43.77], [-9.44, 5.9, 43.57], [0.04, 1.23, 43.27], [1.75, 3.34, 42.9], [-6.92, 6.36, 42.55], [-5.39, 7.58, 42.08], [-8.38, 9.01, 42.12], [-3.87, 8.82, 41.6], [-6.55, 9.02, 41.3], [-8.89, 5.48, 41.07], [-11.29, 6.47, 40.72], [-8.96, 7.99, 40.47], [1.1, 2.65, 39.95], [3.09, 5.47, 39.94], [-6.81, 5.78, 39.42], [-4.47, 7.29, 39.17], [-6.88, 8.3, 38.87], [-9.22, 4.75, 38.58], [-7.91, 10.59, 38.26], [-10.38, 6.18, 37.77], [-7.38, 4.77, 37.77], [-8.85, 7.41, 37.29], [-5.54, 4.79, 36.97], [2.1, 4.06, 36.68], [-6.3, 7.88, 36.38], [-7.96, 3.75, 36.13], [-5.89, 9.71, 35.6], [-7.88, 6.88, 35.6], [-7.8, 10.01, 35.07], [-9.46, 5.88, 34.82], [0.1, 1.24, 34.52], [1.75, 3.33, 34.24], [-6.92, 6.36, 33.91], [-5.39, 7.59, 33.43], [-8.38, 9.0, 33.43], [-3.86, 8.82, 32.95], [-6.54, 9.02, 32.62], [-8.86, 5.45, 32.32], [-11.29, 6.45, 32.03], [-8.99, 7.97, 31.81], [1.06, 2.64, 31.31], [3.1, 5.45, 31.28], [-6.8, 5.74, 30.71], [-4.46, 7.29, 30.49], [-6.88, 8.26, 30.24], [-9.16, 4.7, 29.84], [-7.91, 10.51, 29.6], [-10.36, 6.09, 29.11], [-7.33, 4.8, 28.99], [-8.91, 7.41, 28.73], [-5.49, 4.85, 28.26], [2.0, 3.94, 28.24], [-6.32, 7.81, 27.97], [-7.92, 3.87, 27.33], [-7.88, 7.26, 26.94], [-4.35, 4.0, 46.4], [-2.54, 4.54, 46.07], [0.25, 2.16, 45.63], [-3.94, 7.0, 45.22], [-0.22, 5.03, 44.95], [2.01, 6.51, 44.63], [0.13, 6.88, 44.27], [-1.8, 4.0, 44.3], [-1.83, 7.19, 43.77], [-3.45, 3.08, 43.57], [-5.95, 4.05, 43.27], [-4.24, 6.16, 42.9], [-0.93, 3.54, 42.55], [0.59, 4.76, 42.08], [-2.4, 6.18, 42.12], [2.12, 6.0, 41.6], [-0.57, 6.2, 41.3], [-2.91, 2.66, 41.07], [-5.31, 3.65, 40.72], [-2.97, 5.16, 40.47], [-4.89, 5.47, 39.95], [-2.89, 8.29, 39.94], [-0.82, 2.96, 39.42], [1.51, 4.47, 39.17], [-0.9, 5.47, 38.87], [-3.23, 1.92, 38.58], [-1.93, 7.77, 38.26], [-4.39, 3.36, 37.77], [-1.4, 1.94, 37.77], [-2.86, 4.59, 37.29], [0.44, 1.97, 36.97], [-3.89, 6.88, 36.68], [-0.32, 5.06, 36.38], [-1.97, 0.93, 36.13], [0.1, 6.88, 35.6], [-1.9, 4.06, 35.6], [-1.82, 7.19, 35.07], [-3.48, 3.06, 34.82], [-5.89, 4.06, 34.52], [-4.23, 6.16, 34.24], [-0.93, 3.54, 33.91], [0.6, 4.77, 33.43], [-2.4, 6.18, 33.43], [2.13, 6.0, 32.95], [-0.55, 6.2, 32.62], [-2.92, 2.65, 32.36], [-5.3, 3.66, 32.02], [-2.98, 5.16, 31.8], [-4.88, 5.47, 31.25], [-2.89, 8.31, 31.24], [-0.86, 3.0, 30.79], [1.47, 4.47, 30.57], [-0.97, 5.51, 30.16], [-3.29, 1.92, 29.87], [-1.94, 7.82, 29.52], [-4.39, 3.39, 29.01], [-1.41, 1.89, 29.22], [-2.87, 4.63, 28.55], [0.41, 1.91, 28.4], [-4.05, 7.04, 27.99], [-0.25, 4.99, 27.75], [2.18, 6.33, 27.66], [-1.8, 3.82, 26.93]], "largest_force_eV_per_A": 0.046}, "notes_on_the_results": {"warnings": ["The slab of SrAu₂O₄ carries a field, by which its levels are put 0.21 eV lower at the interface than in its middle. The values are less sure for that.", "Alone, the slab of SrAu₂O₄ has states deep in its gap, as a face that isn't fully reconstructed does. Its bare levels, the dipole and the work may therefore be far from a real surface's, and so may the line-up where the crystals hardly bond.", "The joined cell has next to no gap in r²SCAN, so the offsets depend on how the states there are filled.", "The joined cell has rearranged, moving an atom of Zn in ZnSe by 2.2 Å, and another search could end elsewhere."]}, "run_times": ["structure search with the learned potential PET-MAD and D3 (206 atoms): 908 s on 16 vCPUs (AMD EPYC).", "r²SCAN+rVV10 potentials and edges of a bulk crystal in our DFT code, 2 runs (2 to 14 atoms): 5 to 7 s each on 16 vCPUs (AMD EPYC, Intel Xeon).", "HSE06 band edges of a bulk crystal in our DFT code, 2 runs (2 to 14 atoms): 6 to 14 s each on 16 vCPUs (AMD EPYC).", "r²SCAN+rVV10 relaxation of a slab in our DFT code, 3 runs (80 to 206 atoms): 59 to 1,619 s each on 16 vCPUs (AMD EPYC, Intel Xeon).", "r²SCAN+rVV10 single point of a slab in our DFT code, 3 runs (80 to 206 atoms): 52 to 380 s each on 16 vCPUs (AMD EPYC)."]}